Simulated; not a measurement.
{"series": "Ru clusters on graphene", "what_changes": "the number of atoms", "about": "These values are gathered from the members' own records, and the series may have further members that aren't given here. A pair of members is compared in the methods that have both. The methods disagree on it if two put it in opposite orders, each by more than any stated margin, and it's otherwise too close to tell if one is within that margin. Signs are counted likewise. A percentage is null where the mean size is within the margin. Agreement between methods doesn't show that they're right.", "quantities": [{"quantity": "heaped less flat, for the whole cluster (positive if flat is lower), in eV", "methods_and_checks": ["Slab DFT in our DFT code, on the lowest flat and heaped clusters that a search with learned potentials and DFT found. Each semilocal method relaxed those, and any hybrid's or VASP's values are single points. A positive binding is a gain. One that breaks or much stretches a bond of the slab counts as reacted, and is used only where no other was found, or where most clusters react. A cluster is heaped if an atom sits on top of others, or stands over 1.2 Å above one and clearly further from the slab, so an upright one counts. Any other is called flat, and can be tilted, puckered or even three-dimensional. Either may be a saddle. This method missed our own marks against measurements. In r²SCAN+rVV10, dimers' binding on metals had a median error of 47% (0.09 eV; always guessing the measured median gives 34%), too strong in 6 of 14, with the right sign in 10 of 11 changes over 0.1 eV. Lone atoms' binding, nearly all on metals, had a median error of 26% (0.53 eV; always guessing the measured median gives 15%), too strong in 21 of 26, with the right sign in 48 of 62 changes over 0.1 eV. Whether the flat cluster of six is the lower gave the observed wetting in 50 of 59 pairs, and wrongly said 'wets' in 9 and 'does not wet' in 0, while guessing that metals alone are wetted gets 50. No nitride, silica or passivated face was among these. The search can miss a form's lowest cluster, and the slab, its mesh or a sheet's cell can be too small. A search of twice the effort from another seed, on 25 random pairs whose surface mostly stays intact, ended over 0.1 eV lower for 8 of 129 structures and as much higher for 1 (by at most 1.2 eV, or 11% of that one's binding against free atoms). It found 6 forms that the first hadn't, and missed 3. With a denser mesh (and a metal one layer thicker) or a wider sheet, the binding per atom of 12 clusters of four against free atoms moved by at most 0.09 eV (2%). Heaped less flat moved by at most 0.11 eV (10% of its mean size), but for one case whose new search missed the lowest heap, by 2.0 eV."], "members": [{"member": "2 atoms", "r²SCAN+rVV10": 0.25, "PBEsol": 0.23, "rev-vdW-DF2": 0.13}, {"member": "3 atoms", "note": "Its flat form's atoms differ in height by 1.2 Å, so that form isn't a level layer.", "r²SCAN+rVV10": -0.27, "PBEsol": -0.29, "rev-vdW-DF2": -0.22}, {"member": "4 atoms", "r²SCAN+rVV10": -0.55, "PBEsol": -0.17, "rev-vdW-DF2": -0.15}, {"member": "5 atoms", "note": "Its own record lists doubts.", "r²SCAN+rVV10": -1.43, "PBEsol": -1.56, "rev-vdW-DF2": -1.55}, {"member": "6 atoms", "note": "Its own record lists doubts.", "r²SCAN+rVV10": -2.89, "PBEsol": -2.13, "rev-vdW-DF2": -2.17}], "agreement": {"margin": 0.05, "all methods": {"on_each_member's_sign": {"agree": 5, "disagree": 0}, "on_each_pair's_order": {"agree": 9, "disagree": 1}}, "PBEsol against r²SCAN+rVV10": {"on_each_member's_sign": {"agree": 5, "disagree": 0}, "on_each_pair's_order": {"agree": 9, "disagree": 1}, "mean_difference": 0.194, "mean_absolute_difference_as_percent_of_the_mean_size": 24.3, "mean_absolute_difference_in_changes_between_members_as_percent_of_their_mean_size": 29.3}, "rev-vdW-DF2 against r²SCAN+rVV10": {"on_each_member's_sign": {"agree": 5, "disagree": 0}, "on_each_pair's_order": {"agree": 9, "disagree": 1}, "mean_difference": 0.186, "mean_absolute_difference_as_percent_of_the_mean_size": 26.2, "mean_absolute_difference_in_changes_between_members_as_percent_of_their_mean_size": 29.6}}}, {"quantity": "binding of the last atom, against a lone adatom, in eV", "methods_and_checks": ["Slab DFT in our DFT code, on the lowest flat and heaped clusters that a search with learned potentials and DFT found. Each semilocal method relaxed those, and any hybrid's or VASP's values are single points. A positive binding is a gain. One that breaks or much stretches a bond of the slab counts as reacted, and is used only where no other was found, or where most clusters react. A cluster is heaped if an atom sits on top of others, or stands over 1.2 Å above one and clearly further from the slab, so an upright one counts. Any other is called flat, and can be tilted, puckered or even three-dimensional. Either may be a saddle. This method missed our own marks against measurements. In r²SCAN+rVV10, dimers' binding on metals had a median error of 47% (0.09 eV; always guessing the measured median gives 34%), too strong in 6 of 14, with the right sign in 10 of 11 changes over 0.1 eV. Lone atoms' binding, nearly all on metals, had a median error of 26% (0.53 eV; always guessing the measured median gives 15%), too strong in 21 of 26, with the right sign in 48 of 62 changes over 0.1 eV. Whether the flat cluster of six is the lower gave the observed wetting in 50 of 59 pairs, and wrongly said 'wets' in 9 and 'does not wet' in 0, while guessing that metals alone are wetted gets 50. No nitride, silica or passivated face was among these. The search can miss a form's lowest cluster, and the slab, its mesh or a sheet's cell can be too small. A search of twice the effort from another seed, on 25 random pairs whose surface mostly stays intact, ended over 0.1 eV lower for 8 of 129 structures and as much higher for 1 (by at most 1.2 eV, or 11% of that one's binding against free atoms). It found 6 forms that the first hadn't, and missed 3. With a denser mesh (and a metal one layer thicker) or a wider sheet, the binding per atom of 12 clusters of four against free atoms moved by at most 0.09 eV (2%). Heaped less flat moved by at most 0.11 eV (10% of its mean size), but for one case whose new search missed the lowest heap, by 2.0 eV."], "members": [{"member": "2 atoms", "r²SCAN+rVV10": 1.64, "PBEsol": 1.55, "rev-vdW-DF2": 1.77}, {"member": "3 atoms", "note": "Its flat form's atoms differ in height by 1.2 Å, so that form isn't a level layer.", "r²SCAN+rVV10": 2.32, "PBEsol": 2.93, "rev-vdW-DF2": 2.8}, {"member": "4 atoms", "r²SCAN+rVV10": 2.96, "PBEsol": 2.68, "rev-vdW-DF2": 2.81}, {"member": "5 atoms", "note": "Its own record lists doubts.", "r²SCAN+rVV10": 3.07, "PBEsol": 3.65, "rev-vdW-DF2": 3.58}, {"member": "6 atoms", "note": "Its own record lists doubts.", "r²SCAN+rVV10": 3.37, "PBEsol": 3.0, "rev-vdW-DF2": 2.98}], "agreement": {"margin": 0.05, "all methods": {"on_each_member's_sign": {"agree": 5, "disagree": 0}, "on_each_pair's_order": {"agree": 8, "disagree": 2}}, "PBEsol against r²SCAN+rVV10": {"on_each_member's_sign": {"agree": 5, "disagree": 0}, "on_each_pair's_order": {"agree": 8, "disagree": 2}, "mean_difference": 0.09, "mean_absolute_difference_as_percent_of_the_mean_size": 14.4, "mean_absolute_difference_in_changes_between_members_as_percent_of_their_mean_size": 67.0}, "rev-vdW-DF2 against r²SCAN+rVV10": {"on_each_member's_sign": {"agree": 5, "disagree": 0}, "on_each_pair's_order": {"agree": 8, "disagree": 1, "too_close_to_tell": 1}, "mean_difference": 0.116, "mean_absolute_difference_as_percent_of_the_mean_size": 12.4, "mean_absolute_difference_in_changes_between_members_as_percent_of_their_mean_size": 57.7}}}, {"quantity": "energy per atom over the bulk metal, in eV", "methods_and_checks": ["Slab DFT in our DFT code, on the lowest flat and heaped clusters that a search with learned potentials and DFT found. Each semilocal method relaxed those, and any hybrid's or VASP's values are single points. A positive binding is a gain. One that breaks or much stretches a bond of the slab counts as reacted, and is used only where no other was found, or where most clusters react. A cluster is heaped if an atom sits on top of others, or stands over 1.2 Å above one and clearly further from the slab, so an upright one counts. Any other is called flat, and can be tilted, puckered or even three-dimensional. Either may be a saddle. This method missed our own marks against measurements. In r²SCAN+rVV10, dimers' binding on metals had a median error of 47% (0.09 eV; always guessing the measured median gives 34%), too strong in 6 of 14, with the right sign in 10 of 11 changes over 0.1 eV. Lone atoms' binding, nearly all on metals, had a median error of 26% (0.53 eV; always guessing the measured median gives 15%), too strong in 21 of 26, with the right sign in 48 of 62 changes over 0.1 eV. Whether the flat cluster of six is the lower gave the observed wetting in 50 of 59 pairs, and wrongly said 'wets' in 9 and 'does not wet' in 0, while guessing that metals alone are wetted gets 50. No nitride, silica or passivated face was among these. The search can miss a form's lowest cluster, and the slab, its mesh or a sheet's cell can be too small. A search of twice the effort from another seed, on 25 random pairs whose surface mostly stays intact, ended over 0.1 eV lower for 8 of 129 structures and as much higher for 1 (by at most 1.2 eV, or 11% of that one's binding against free atoms). It found 6 forms that the first hadn't, and missed 3. With a denser mesh (and a metal one layer thicker) or a wider sheet, the binding per atom of 12 clusters of four against free atoms moved by at most 0.09 eV (2%). Heaped less flat moved by at most 0.11 eV (10% of its mean size), but for one case whose new search missed the lowest heap, by 2.0 eV."], "members": [{"member": "2 atoms", "r²SCAN+rVV10": 4.45, "PBEsol": 4.66, "rev-vdW-DF2": 4.44}, {"member": "3 atoms", "note": "Its flat form's atoms differ in height by 1.2 Å, so that form isn't a level layer.", "r²SCAN+rVV10": 3.95, "PBEsol": 3.95, "rev-vdW-DF2": 3.8}, {"member": "4 atoms", "r²SCAN+rVV10": 3.53, "PBEsol": 3.65, "rev-vdW-DF2": 3.48}, {"member": "5 atoms", "note": "Its own record lists doubts.", "r²SCAN+rVV10": 3.27, "PBEsol": 3.28, "rev-vdW-DF2": 3.14}, {"member": "6 atoms", "note": "Its own record lists doubts.", "r²SCAN+rVV10": 3.04, "PBEsol": 3.14, "rev-vdW-DF2": 3.01}], "agreement": {"margin": 0.04, "all methods": {"on_each_member's_sign": {"agree": 5, "disagree": 0}, "on_each_pair's_order": {"agree": 10, "disagree": 0}}, "PBEsol against r²SCAN+rVV10": {"on_each_member's_sign": {"agree": 5, "disagree": 0}, "on_each_pair's_order": {"agree": 10, "disagree": 0}, "mean_difference": 0.088, "mean_absolute_difference_as_percent_of_the_mean_size": 2.4, "mean_absolute_difference_in_changes_between_members_as_percent_of_their_mean_size": 15.1}, "rev-vdW-DF2 against r²SCAN+rVV10": {"on_each_member's_sign": {"agree": 5, "disagree": 0}, "on_each_pair's_order": {"agree": 10, "disagree": 0}, "mean_difference": -0.074, "mean_absolute_difference_as_percent_of_the_mean_size": 2.0, "mean_absolute_difference_in_changes_between_members_as_percent_of_their_mean_size": 10.9}}}]}